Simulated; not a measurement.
{"series": "The slip by 1/3[1 -1 0 0] on (0 0 0 1) in hcp Os, by biaxial strain", "what_changes": "the biaxial strain", "about": "These values are gathered from the members' own records, and the series may have further members that aren't given here. A pair of members is compared in the methods that have both. The methods disagree on it if two put it in opposite orders, each by more than any stated margin, and it's otherwise too close to tell if one is within that margin. Signs are counted likewise. A percentage is null where the mean size is within the margin. Agreement between methods doesn't show that they're right.", "quantities": [{"quantity": "the highest energy on the straight path, in mJ/m²", "methods_and_checks": [{"for": ["−2% of biaxial strain", "+2% of biaxial strain"], "about": "r²SCAN relaxed a member in the DFT code, with plane waves and PAW, and any other functional is a single point on that structure, scaled to its own volume but for HSE06 and TASK. The strain lies in the fault's plane, and the crystal is free along the normal. The energy of slip hasn't been checked against measurements. The effect of strain or of carriers hasn't been checked against measurements."}, {"for": ["none"], "about": "r²SCAN relaxed a member in the DFT code, with plane waves and PAW, and any other functional is a single point on that structure, scaled to its own volume but for HSE06 and TASK. The energy of slip hasn't been checked against measurements."}], "members": [{"member": "−2% of biaxial strain", "r2SCAN": 1319.0, "PBEsol": 1310.0, "RPBE": 1187.0, "LDA": 1334.0}, {"member": "none", "r2SCAN": 1365.0, "PBEsol": 1355.0, "RPBE": 1226.0, "LDA": 1381.0}, {"member": "+2% of biaxial strain", "r2SCAN": 1403.0, "PBEsol": 1393.0, "RPBE": 1258.0, "LDA": 1421.0}], "agreement": {"margin": 5.0, "all methods": {"on_each_member's_sign": {"agree": 3, "disagree": 0}, "on_each_pair's_order": {"agree": 3, "disagree": 0}}, "PBEsol against r2SCAN": {"on_each_member's_sign": {"agree": 3, "disagree": 0}, "on_each_pair's_order": {"agree": 3, "disagree": 0}, "mean_difference": -9.67, "mean_absolute_difference_as_percent_of_the_mean_size": 0.7, "mean_absolute_difference_in_changes_between_members_as_percent_of_their_mean_size": 1.2}, "RPBE against r2SCAN": {"on_each_member's_sign": {"agree": 3, "disagree": 0}, "on_each_pair's_order": {"agree": 3, "disagree": 0}, "mean_difference": -139.0, "mean_absolute_difference_as_percent_of_the_mean_size": 10.2, "mean_absolute_difference_in_changes_between_members_as_percent_of_their_mean_size": 15.5}, "LDA against r2SCAN": {"on_each_member's_sign": {"agree": 3, "disagree": 0}, "on_each_pair's_order": {"agree": 3, "disagree": 0}, "mean_difference": 16.3, "mean_absolute_difference_as_percent_of_the_mean_size": 1.2, "mean_absolute_difference_in_changes_between_members_as_percent_of_their_mean_size": 3.6}}}]}